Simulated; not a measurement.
{"series": "The (112) films of NbP (TaAs type) whose faces are the two unlike sides of one cut, with the upper ending in Nb, with H on the upper face", "what_changes": "the thickness", "about": "These values are gathered from the members' own records, and the series may have further members that aren't given here. A pair of members is compared in the methods that have both. The methods disagree on it if two put it in opposite orders, each by more than any stated margin, and it's otherwise too close to tell if one is within that margin. Signs are counted likewise. A percentage is null where the mean size is within the margin. Agreement between methods doesn't show that they're right.", "quantities": [{"quantity": "the ballistic conductance per area along [1-10], in 1/(fΩ m²)", "methods_and_checks": ["Plane-wave DFT in VASP, for perfect, free-standing cuts through the crystal, relaxed in r²SCAN, and scaled to each other method's lattice. The cover has one atom in each repeat of the bare film, or 3.4 per nm². It's perfectly ordered, so it changes the bands but scatters nothing. Its atoms lie 4.7 Å apart, in rows that are 6.2 Å apart and run at 0° to [1-10] and 90° to [11-1]. PBEsol+SOC has spin–orbit coupling. Sizes are nominal. The ballistic conductance counts the open channels at 300 K, and isn't a resistivity. It hasn't been checked against measurements."], "members": [{"member": "0.66 nm, of Nb6HP6", "note": "In r²SCAN the conductance changes by over half within 0.1 eV of the chemical potential, so a small error in the levels would move it much. Of the bare film. It has moments in r²SCAN, unlike the bulk in these runs. r²SCAN tends to overestimate a metal's moments, so they may be too large or spurious. Of the bare film. The methods differ by over half on the largest moment, which is part of their spread.", "r²SCAN": 0.273, "PBEsol": 0.319, "RPBE": 0.3, "PBEsol+SOC": 0.316}, {"member": "1.09 nm, of Nb10HP10", "note": "It has moments in r²SCAN, unlike the bulk in these runs. r²SCAN tends to overestimate a metal's moments, so they may be too large or spurious. The methods differ by over half on the largest moment, which is part of their spread.", "r²SCAN": 0.194, "PBEsol": 0.215, "RPBE": 0.204, "PBEsol+SOC": 0.215}], "agreement": {"margin": 0.002, "all methods": {"on_each_member's_sign": {"agree": 2, "disagree": 0}, "on_each_pair's_order": {"agree": 1, "disagree": 0}}, "PBEsol against r²SCAN": {"on_each_member's_sign": {"agree": 2, "disagree": 0}, "on_each_pair's_order": {"agree": 1, "disagree": 0}, "mean_difference": 0.0335, "mean_absolute_difference_as_percent_of_the_mean_size": 14.3, "mean_absolute_difference_in_changes_between_members_as_percent_of_their_mean_size": 31.6}, "RPBE against r²SCAN": {"on_each_member's_sign": {"agree": 2, "disagree": 0}, "on_each_pair's_order": {"agree": 1, "disagree": 0}, "mean_difference": 0.0185, "mean_absolute_difference_as_percent_of_the_mean_size": 7.9, "mean_absolute_difference_in_changes_between_members_as_percent_of_their_mean_size": 21.5}, "PBEsol+SOC against r²SCAN": {"on_each_member's_sign": {"agree": 2, "disagree": 0}, "on_each_pair's_order": {"agree": 1, "disagree": 0}, "mean_difference": 0.032, "mean_absolute_difference_as_percent_of_the_mean_size": 13.7, "mean_absolute_difference_in_changes_between_members_as_percent_of_their_mean_size": 27.8}}}, {"quantity": "the ballistic conductance per area along [11-1], in 1/(fΩ m²)", "methods_and_checks": ["Plane-wave DFT in VASP, for perfect, free-standing cuts through the crystal, relaxed in r²SCAN, and scaled to each other method's lattice. The cover has one atom in each repeat of the bare film, or 3.4 per nm². It's perfectly ordered, so it changes the bands but scatters nothing. Its atoms lie 4.7 Å apart, in rows that are 6.2 Å apart and run at 0° to [1-10] and 90° to [11-1]. PBEsol+SOC has spin–orbit coupling. Sizes are nominal. The ballistic conductance counts the open channels at 300 K, and isn't a resistivity. It hasn't been checked against measurements."], "members": [{"member": "0.66 nm, of Nb6HP6", "note": "In r²SCAN the conductance changes by over half within 0.1 eV of the chemical potential, so a small error in the levels would move it much. Of the bare film. It has moments in r²SCAN, unlike the bulk in these runs. r²SCAN tends to overestimate a metal's moments, so they may be too large or spurious. Of the bare film. The methods differ by over half on the largest moment, which is part of their spread.", "r²SCAN": 0.208, "PBEsol": 0.245, "RPBE": 0.231, "PBEsol+SOC": 0.233}, {"member": "1.09 nm, of Nb10HP10", "note": "It has moments in r²SCAN, unlike the bulk in these runs. r²SCAN tends to overestimate a metal's moments, so they may be too large or spurious. The methods differ by over half on the largest moment, which is part of their spread.", "r²SCAN": 0.16, "PBEsol": 0.18, "RPBE": 0.169, "PBEsol+SOC": 0.178}], "agreement": {"margin": 0.001, "all methods": {"on_each_member's_sign": {"agree": 2, "disagree": 0}, "on_each_pair's_order": {"agree": 1, "disagree": 0}}, "PBEsol against r²SCAN": {"on_each_member's_sign": {"agree": 2, "disagree": 0}, "on_each_pair's_order": {"agree": 1, "disagree": 0}, "mean_difference": 0.0285, "mean_absolute_difference_as_percent_of_the_mean_size": 15.5, "mean_absolute_difference_in_changes_between_members_as_percent_of_their_mean_size": 35.4}, "RPBE against r²SCAN": {"on_each_member's_sign": {"agree": 2, "disagree": 0}, "on_each_pair's_order": {"agree": 1, "disagree": 0}, "mean_difference": 0.016, "mean_absolute_difference_as_percent_of_the_mean_size": 8.7, "mean_absolute_difference_in_changes_between_members_as_percent_of_their_mean_size": 29.2}, "PBEsol+SOC against r²SCAN": {"on_each_member's_sign": {"agree": 2, "disagree": 0}, "on_each_pair's_order": {"agree": 1, "disagree": 0}, "mean_difference": 0.0215, "mean_absolute_difference_as_percent_of_the_mean_size": 11.7, "mean_absolute_difference_in_changes_between_members_as_percent_of_their_mean_size": 14.6}}}, {"quantity": "the adsorption energy over half a molecule, in eV", "methods_and_checks": ["Plane-wave DFT in VASP, for perfect, free-standing cuts through the crystal, relaxed in r²SCAN, and scaled to each other method's lattice. The cover has one atom in each repeat of the bare film, or 3.4 per nm². It's perfectly ordered, so it changes the bands but scatters nothing. Its atoms lie 4.7 Å apart, in rows that are 6.2 Å apart and run at 0° to [1-10] and 90° to [11-1]. PBEsol+SOC has spin–orbit coupling. Sizes are nominal. The ballistic conductance counts the open channels at 300 K, and isn't a resistivity. It hasn't been checked against measurements."], "members": [{"member": "0.66 nm, of Nb6HP6", "note": "In r²SCAN the conductance changes by over half within 0.1 eV of the chemical potential, so a small error in the levels would move it much. Of the bare film. It has moments in r²SCAN, unlike the bulk in these runs. r²SCAN tends to overestimate a metal's moments, so they may be too large or spurious. Of the bare film. The methods differ by over half on the largest moment, which is part of their spread.", "r²SCAN": -0.86, "PBEsol": -1.05, "RPBE": -0.76}, {"member": "1.09 nm, of Nb10HP10", "note": "It has moments in r²SCAN, unlike the bulk in these runs. r²SCAN tends to overestimate a metal's moments, so they may be too large or spurious. The methods differ by over half on the largest moment, which is part of their spread.", "r²SCAN": -0.89, "PBEsol": -0.98, "RPBE": -0.71}], "agreement": {"margin": 0.03, "all methods": {"on_each_member's_sign": {"agree": 2, "disagree": 0}, "on_each_pair's_order": {"agree": 0, "disagree": 0, "too_close_to_tell": 1}}, "PBEsol against r²SCAN": {"on_each_member's_sign": {"agree": 2, "disagree": 0}, "on_each_pair's_order": {"agree": 0, "disagree": 0, "too_close_to_tell": 1}, "mean_difference": -0.14, "mean_absolute_difference_as_percent_of_the_mean_size": 16.0, "mean_absolute_difference_in_changes_between_members_as_percent_of_their_mean_size": 333.3}, "RPBE against r²SCAN": {"on_each_member's_sign": {"agree": 2, "disagree": 0}, "on_each_pair's_order": {"agree": 0, "disagree": 0, "too_close_to_tell": 1}, "mean_difference": 0.14, "mean_absolute_difference_as_percent_of_the_mean_size": 16.0, "mean_absolute_difference_in_changes_between_members_as_percent_of_their_mean_size": 266.7}}}]}